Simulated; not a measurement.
{"formula": "TcO(SO4)", "space_group": "C2/c", "property": "magnetic ground state among collinear orders", "method": {"name": "r²SCAN", "program": "dft", "known_error": "On insulators without a U in our tests, it told rightly whether a magnet has a net moment or is an antiferromagnet in 124 of 135, missed measured ordered moments by 0.4 μB on average, and gave an order to 9 of 22 that really have none. Its competing phases and elements may have used any of our builds. Put on one zero, their energies agreed within 0.13 meV per atom in nine of ten, but about one magnetic run in fifty ended in another state."}, "notes": ["The moments are spins alone, and a site's is that within a sphere whose radius is about 0.4 of its atom's shortest bond. That holds only a third to three quarters of a 4d or 5d ion's spin.", "A label such as Tc1 counts that element's sites, in the structure's order."], "caution": "Some of these results are doubtful; see the notes after them.", "structure": {"cell": {"a": 5.144, "b": 13.869, "c": 9.625, "beta": 88.92}, "sites": [["Tc", "4c", 0.25, 0.25, 0], ["Tc", "4e", 0, 0.583, 0.25], ["S", "8f", 0.2387, 0.1096, 0.5662], ["O", "8f", 0.0272, 0.147, 0.9076], ["O", "8f", 0.075, 0.3101, 0.409], ["O", "8f", 0.197, 0.3309, 0.8451], ["O", "8f", 0.2244, 0.4673, 0.3338], ["O", "8f", 0.2569, 0.0721, 0.4222]], "relaxed_in": "r²SCAN", "starting_structure": "a guess, made by putting other elements into another crystal's structure, and relaxing or resizing it with learned potentials"}, "values": {"magnetic_order": "ferrimagnetic", "kind_of_order_is_decided_in_this_method": true, "net_moment_μB_per_formula_unit": 0.0, "site_moments_μB": {"Tc1": 1.32, "Tc2": -1.21, "O3": -0.04}, "list_of_orders": [{"order": "spins opposed in all of the Tc1–Tc2 pairs at 3.59 Å, none at 5.07 Å, half of the Tc2–Tc2 pairs at 5.34 Å and all at 7.12 Å", "energy_meV_per_magnetic_atom": -0.8}, {"order": "the ground state's order (spins opposed in all of the Tc1–Tc2 pairs at 3.59 Å, all at 5.07 Å, none of the Tc2–Tc2 pairs at 5.34 Å and none at 7.12 Å)", "energy_meV_per_magnetic_atom": 0}, {"order": "spins opposed in all of the Tc1–Tc2 pairs at 3.59 Å, all at 5.07 Å, all of the Tc2–Tc2 pairs at 5.34 Å and none at 7.12 Å", "energy_meV_per_magnetic_atom": 1.1}]}, "ground_state": {"method": "r²SCAN", "program": "dft", "energy_above_hull_meV_per_atom": 0}, "notes_on_the_results": {"notes": ["By their coarse meshes of k-points, the list's energies can be several meV off.", "Spins are opposed in all of the Tc1–Tc2 pairs at 3.59 Å and in all at 5.07 Å. The pairs that O bridges at over 140° are Tc–O–Tc at 3.59 Å (151°), all opposed.", "No state is clearly lower than this one, of those found from 12 collinear starts. The list's distances and energies, per Tc, are from rougher runs with fewer k-points, on the structure relaxed from parallel spins. With the two compared states relaxed and with the full k-points, the lowest of them lies 0.8 meV per Tc below this state, which is too little to count. Some spins of a parallel start turned over by themselves, so there is no relaxed parallel state to compare with. The list leaves out further states, from +178 up.", "Without a U, the gap in r²SCAN of a compound with moments on an open d shell can be several times too narrow."]}}